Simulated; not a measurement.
{"series": "Ordered monolayers: R–COOH → RCOO* + ½ H₂; bare Ni(111); 2.40 molecules per nm²", "what_changes": "the tail", "about": "These values are gathered from the members' own records, and the series may have further members that aren't given here. A pair of members is compared in the methods that have both. The methods disagree on it if two put it in opposite orders, each by more than any stated margin, and it's otherwise too close to tell if one is within that margin. Signs are counted likewise. A percentage is null where the mean size is within the margin. Agreement between methods doesn't show that they're right.", "quantities": [{"quantity": "the energy of the equation, per molecule, in eV", "methods_and_checks": ["Plane-wave PAW DFT in VASP 6.6.1, at 0 K with no vibrations. rev-vdW-DF2 relaxed the structures, and r²SCAN+rVV10, optB88-vdW and BEEF-vdW are single points on those. These calculations missed our marks against measured monolayers, as their changes of work function are off by 69 to 87%, mostly too negative, and their energies are unchecked. A second, harder search of 55 random layers found a packing over 0.1 eV lower for 3 of them, by up to 0.3 eV (16%). It moved their changes of work function, which depend strongly on the packing, by about 0.14 eV (12%) on average, and by up to 1.6 eV."], "members": [{"member": "R = 1H,1H,2H,2H-perfluorohexyl", "rev-vdW-DF2": -1.26, "r²SCAN+rVV10": -1.65, "optB88-vdW": -1.62, "BEEF-vdW": -1.05}, {"member": "R = 1H,1H,2H,2H-perfluorodecyl", "rev-vdW-DF2": -1.45, "r²SCAN+rVV10": -1.95, "optB88-vdW": -2.03, "BEEF-vdW": -1.35}], "agreement": {"margin": 0.1, "all methods": {"on_each_member's_sign": {"agree": 2, "disagree": 0}, "on_each_pair's_order": {"agree": 1, "disagree": 0}}, "r²SCAN+rVV10 against rev-vdW-DF2": {"on_each_member's_sign": {"agree": 2, "disagree": 0}, "on_each_pair's_order": {"agree": 1, "disagree": 0}, "mean_difference": -0.445, "mean_absolute_difference_as_percent_of_the_mean_size": 32.8, "mean_absolute_difference_in_changes_between_members_as_percent_of_their_mean_size": 57.9}, "optB88-vdW against rev-vdW-DF2": {"on_each_member's_sign": {"agree": 2, "disagree": 0}, "on_each_pair's_order": {"agree": 1, "disagree": 0}, "mean_difference": -0.47, "mean_absolute_difference_as_percent_of_the_mean_size": 34.7, "mean_absolute_difference_in_changes_between_members_as_percent_of_their_mean_size": 115.8}, "BEEF-vdW against rev-vdW-DF2": {"on_each_member's_sign": {"agree": 2, "disagree": 0}, "on_each_pair's_order": {"agree": 1, "disagree": 0}, "mean_difference": 0.155, "mean_absolute_difference_as_percent_of_the_mean_size": 11.4, "mean_absolute_difference_in_changes_between_members_as_percent_of_their_mean_size": 57.9}}}, {"quantity": "the change of work function, in eV", "methods_and_checks": ["Plane-wave PAW DFT in VASP 6.6.1, at 0 K with no vibrations. rev-vdW-DF2 relaxed the structures, and r²SCAN+rVV10, optB88-vdW and BEEF-vdW are single points on those. These calculations missed our marks against measured monolayers, as their changes of work function are off by 69 to 87%, mostly too negative, and their energies are unchecked. A second, harder search of 55 random layers found a packing over 0.1 eV lower for 3 of them, by up to 0.3 eV (16%). It moved their changes of work function, which depend strongly on the packing, by about 0.14 eV (12%) on average, and by up to 1.6 eV."], "members": [{"member": "R = 1H,1H,2H,2H-perfluorohexyl", "rev-vdW-DF2": 0.3, "r²SCAN+rVV10": 0.33, "optB88-vdW": 0.33, "BEEF-vdW": 0.43}, {"member": "R = 1H,1H,2H,2H-perfluorodecyl", "rev-vdW-DF2": 0.35, "r²SCAN+rVV10": 0.41, "optB88-vdW": 0.38, "BEEF-vdW": 0.49}], "agreement": {"margin": 0.3, "all methods": {"on_each_member's_sign": {"agree": 1, "disagree": 0, "too_close_to_tell": 1}, "on_each_pair's_order": {"agree": 0, "disagree": 0, "too_close_to_tell": 1}}, "r²SCAN+rVV10 against rev-vdW-DF2": {"on_each_member's_sign": {"agree": 1, "disagree": 0, "too_close_to_tell": 1}, "on_each_pair's_order": {"agree": 0, "disagree": 0, "too_close_to_tell": 1}, "mean_difference": 0.045, "mean_absolute_difference_as_percent_of_the_mean_size": 13.8, "mean_absolute_difference_in_changes_between_members_as_percent_of_their_mean_size": null}, "optB88-vdW against rev-vdW-DF2": {"on_each_member's_sign": {"agree": 1, "disagree": 0, "too_close_to_tell": 1}, "on_each_pair's_order": {"agree": 0, "disagree": 0, "too_close_to_tell": 1}, "mean_difference": 0.03, "mean_absolute_difference_as_percent_of_the_mean_size": 9.2, "mean_absolute_difference_in_changes_between_members_as_percent_of_their_mean_size": null}, "BEEF-vdW against rev-vdW-DF2": {"on_each_member's_sign": {"agree": 1, "disagree": 0, "too_close_to_tell": 1}, "on_each_pair's_order": {"agree": 0, "disagree": 0, "too_close_to_tell": 1}, "mean_difference": 0.135, "mean_absolute_difference_as_percent_of_the_mean_size": 41.5, "mean_absolute_difference_in_changes_between_members_as_percent_of_their_mean_size": null}}}]}